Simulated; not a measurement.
{"property": "how strain changes a point defect's energies", "host": "orthorhombic Si2N2O", "formula": "Si2N2O", "defect": "a vacancy of N paired with a vacancy of Si", "symbol": "v_N–v_Si", "method": "Plane-wave PAW DFT, in a supercell of 160 sites with one k-point away from Γ, Gaussian smearing of 0.01 eV and no symmetry, at 0 K and without vibrations, dispersion or spin–orbit coupling. Each charge starts from its own lowest site, structure and spin, which a search of many sites, rebonded shapes and random moves had found in r²SCAN and HSE06, without strain and with an older build. HSE06 relaxed the atoms to 0.005 eV/Å without strain, and to 0.01 at each strain of the series. DD-r²SCAN and r²SCAN each moved the atoms again, without strain. Each method has its own lattice and elastic constants, and its cutoff's middle is 510 eV in HSE06, 570 eV in DD-r²SCAN and 570 eV in r²SCAN. DD-r²SCAN is a dielectric-dependent global hybrid on r²SCAN, whose 31.1% of exact exchange is the inverse of r²SCAN's optical permittivity. Each relaxed cell was searched for lower electronic states, with an open shell's net spin held. A strained one starts from the unstrained structure and magnetic order, so another form may come lower under strain. Dipoles come from the stress less the perfect supercell's, averaged over the defect's own symmetry. Charged formation energies have Kumagai and Oba's correction, with r²SCAN's static permittivity and its slope in the strain. Their dipoles take the band edge's own slope, in place of the program's estimated offset.", "known_error": "Against measurements, and as a share of their mean size, HSE06 missed the volumes of 12 dopants in Si, Ge, GaAs and diamond by 20% on average, the pressure shifts of 16 levels in Si, Ge, GaAs and InP by 19%, and the traceless dipoles of 6 defects in Si and diamond by 26%, with every clear sign right. Most of those levels' shifts are largely the band's own. No other host was checked, and so no oxide or nitride.", "definitions": "Strain and stress are positive in tension. The conventional cell's a lies along x and its b in the plane of x and y, and tensors are listed as xx, yy, zz, yz, xz and xy. The elastic dipole is minus the formation energy's slope in the strain, with the atoms' chemical potentials fixed. The relaxation volume is that energy's slope in the pressure, where 1 Å³ is 6.24 meV/GPa. It's the crystal's change of volume at a fixed number of sites. An atom's listed neighbours are only its nearest, and may leave out bonds that are over about a tenth longer. So these volumes and the series leave out the new site that a vacancy's atom may take elsewhere, which its formation volume and enthalpy would include. A charged defect's values depend on where its electrons go, and have the Fermi level tied to the valence band's top unless they name the conduction band. Where a strain splits either edge, dipoles and slopes take its mean, while the series takes the highest valence state and the lowest conduction one. Under biaxial strain the crystal is a film on the named plane with a free face, and under uniaxial stress a bar along the named direction with free sides, both by linear elasticity. The values hold only for the printed form and its copies under the host's symmetry. Any form on an unlike site or along an unlike bond wasn't strained, though it can lie close in energy and have slopes of the other sign.", "notes": ["By the search it can also take the charge -3, -2, -1 and +2, at which it wasn't strained.", "All the methods share a supercell and k-point that needn't have the host's symmetry. Where an unpaired electron has nearly equal orbitals to choose from, that can pick one or turn the dipole."], "host_crystal": {"space_group": "Cmc2_1", "a_b_c_Å": {"HSE06": [8.887, 5.506, 4.857], "DD-r²SCAN": [8.832, 5.474, 4.829], "r²SCAN": [8.885, 5.501, 4.856]}, "volume_per_atom_Å3": {"HSE06": 11.88, "DD-r²SCAN": 11.67, "r²SCAN": 11.87}, "bulk_modulus_GPa": {"HSE06": 143, "DD-r²SCAN": 147, "r²SCAN": 134}, "elastic_constants_in_HSE06_GPa": {"C11": 337, "C12": 91, "C13": 59, "C22": 260, "C23": 39, "C33": 337, "C44": 143, "C55": 64, "C66": 80}, "band_gap_eV": {"HSE06": 6.59, "DD-r²SCAN": 8.2, "r²SCAN": 5.63}, "gap_under_pressure_meV_per_GPa": {"HSE06": 57.8, "DD-r²SCAN": 63.2, "r²SCAN": 66.4}, "dipole_to_add_per_unit_charge_for_the_conduction_band_in_HSE06_eV": [11.1, 5.8, 9.1, 0.0, 0.0, 0.0]}, "states": [{"charge": 1, "net_spin_μB": 2, "structure_in_HSE06": {"point_group_within_0.04_Å": "1", "in_words": "One Si lies between the sites, with 2 O at 1.63 to 1.64 Å, 1 N at 1.72 Å and 1 N at 1.93 Å. One N lies between the sites, with 1 N at 1.40 Å and 2 Si at 1.88 to 1.93 Å. A site of Si, which in the perfect crystal has 4 neighbours at a mean 1.70 Å, is empty, with 1 O at 1.49 Å and 2 N at 1.81 to 1.86 Å from its middle. A site of N, which in the perfect crystal has 3 neighbours at a mean 1.72 Å, is empty, with 1 Si at 1.78 Å from its middle. A site of N, which in the perfect crystal has 3 neighbours at a mean 1.72 Å, is empty, with 2 Si at 1.55 to 1.65 Å from its middle. In all, the count of empty sites is 4, and that of guests and atoms off their own sites 2. The host's other largest moves are N by 0.54 Å, O by 0.50 Å, N by 0.50 Å and Si by 0.36 Å. The largest moments, in μB, are 0.75 on N, 0.42 on N and 0.37 on N.", "nearest_atoms_Å": ["Si 0.81 -0.02 -0.59", "N -0.30 0.47 0.91", "N -0.29 -0.09 2.18", "O 1.68 1.18 -1.30", "Si -1.14 -1.98 -1.33", "O 1.85 -0.87 0.33", "Si -1.09 -3.34 0.70", "N -0.05 -0.74 -1.90", "Si -1.11 2.16 1.01", "N -0.94 2.28 -2.23"]}, "Bader_charges_and_volumes_in_HSE06": "Si +3.22 e and 3.5 Å³; N -1.19 e and 15.2 Å³; the perfect host's N -2.39 e and 17.4 Å³; the perfect host's O -1.69 e and 17.7 Å³; the perfect host's Si +3.24 e and 3.0 Å³", "elastic_dipole_eV": {"HSE06": [-6.1, -3.5, -35.7, 16.8, 2.3, -2.5], "DD-r²SCAN": [-6.9, -4.1, -37.4, 17.8, 2.5, -2.6], "r²SCAN": [-6.1, -3.8, -35.4, 16.8, 2.3, -2.2]}, "relaxation_volume_Å3": {"HSE06": -16.6, "DD-r²SCAN": -17.2, "r²SCAN": -17.3}, "relaxation_volume_with_the_Fermi_level_at_the_conduction_band_Å3": {"HSE06": -7.4, "DD-r²SCAN": -7.0, "r²SCAN": -6.7}, "slopes_of_the_formation_energy": {"meV_per_%_of_biaxial_strain": {"(0 0 1)": {"HSE06": -8, "DD-r²SCAN": 10, "r²SCAN": 13}}, "meV_per_%_of_strain_under_uniaxial_stress": {"[1 0 0]": {"HSE06": 0, "DD-r²SCAN": 6, "r²SCAN": 5}}}}, {"charge": 0, "net_spin_μB": 1, "structure_in_HSE06": {"point_group_within_0.04_Å": "1", "in_words": "One Si lies between the sites, with 2 O at 1.64 to 1.66 Å and 2 N at 1.76 to 1.81 Å. One N lies between the sites, with 1 N at 1.56 Å and 2 Si at 1.78 to 1.81 Å. A site of Si, which in the perfect crystal has 4 neighbours at a mean 1.70 Å, is empty, with 1 O at 1.50 Å and 2 N at 1.82 to 1.83 Å from its middle. A site of N, which in the perfect crystal has 3 neighbours at a mean 1.72 Å, is empty, with 1 Si at 1.71 Å from its middle. A site of N, which in the perfect crystal has 3 neighbours at a mean 1.72 Å, is empty, with 2 Si at 1.53 to 1.63 Å from its middle. In all, the count of empty sites is 4, and that of guests and atoms off their own sites 2. The host's other largest moves are N by 0.50 Å, O by 0.49 Å, N by 0.43 Å and O by 0.39 Å. The largest moments, in μB, are 0.74 on N.", "nearest_atoms_Å": ["Si 0.80 0.03 -0.52", "N -0.30 0.47 0.84", "N -0.21 -0.17 2.26", "O 1.70 1.18 -1.31", "Si -1.12 -1.97 -1.31", "Si -1.09 -3.33 0.71", "O 1.88 -0.89 0.29", "Si -1.10 2.06 1.00", "N -0.03 -0.73 -1.88", "N -0.95 2.26 -2.24"]}, "Bader_charges_and_volumes_in_HSE06": "Si +3.23 e and 3.3 Å³; N -1.55 e and 16.4 Å³", "elastic_dipole_eV": {"HSE06": [0.3, -7.4, -36.4, 16.0, 2.2, -1.7], "DD-r²SCAN": [0.1, -7.6, -37.8, 17.0, 2.3, -1.7], "r²SCAN": [0.7, -6.7, -35.3, 15.9, 2.1, -1.4]}, "relaxation_volume_Å3": {"HSE06": -16.9, "DD-r²SCAN": -17.0, "r²SCAN": -16.6}, "slopes_of_the_formation_energy": {"meV_per_%_of_biaxial_strain": {"(0 0 1)": {"HSE06": -34, "DD-r²SCAN": -26, "r²SCAN": -26}}, "meV_per_%_of_strain_under_uniaxial_stress": {"[1 0 0]": {"HSE06": -77, "DD-r²SCAN": -76, "r²SCAN": -72}}}}], "levels": [{"transition": "(+1/0)", "above_the_valence_band_eV": {"HSE06": 0.95, "DD-r²SCAN": 1.78, "r²SCAN": 0.34}, "growth_of_its_distance_from_the_valence_band_meV_per_GPa": {"HSE06": -2, "DD-r²SCAN": 1, "r²SCAN": 4}, "growth_of_its_distance_from_the_conduction_band_meV_per_GPa": {"HSE06": 59, "DD-r²SCAN": 62, "r²SCAN": 62}}], "agreement_of_the_methods": "Each of the defect's volumes and slopes has 3 methods. Of the 8 that aren't close to zero, they differ on the sign of 2 (the biaxial slope for the charge +1 on (0 0 1) and the shift of (+1/0) from the valence band), and their range is a median 8% of the largest size. They differ on the order of the charges' volumes.", "series_in_HSE06": {"hydrostatic_pressure": {"volume_change_%": [-1.5, 0.0, 1.5], "pressure_GPa": [2.08, 0.0, -2.21], "band_gap_eV": [6.716, 6.587, 6.467], "charge_+1": {"change_in_formation_energy_meV": [-232, 0, 211], "the_same_at_the_conduction_band_meV": [-103, 0, 91], "mean_distance_from_an_empty_site_of_Si_to_its_neighbours_less_any_that_has_left_its_site_Å": [1.707, 1.722, 1.739], "mean_distance_from_an_empty_site_of_N_to_its_neighbours_less_any_that_has_left_its_site_Å": [1.68, 1.69, 1.702]}, "charge_0": {"change_in_formation_energy_meV": [-229, 0, 222], "mean_distance_from_an_empty_site_of_Si_to_its_neighbours_less_any_that_has_left_its_site_Å": [1.704, 1.719, 1.736], "mean_distance_from_an_empty_site_of_N_to_its_neighbours_less_any_that_has_left_its_site_Å": [1.635, 1.644, 1.655]}, "(+1/0)_above_the_valence_band_eV": [0.952, 0.95, 0.961]}, "biaxial_strain_on_(0 0 1)": {"strain_%": [-2.0, -1.0, 0.0, 1.0, 2.0], "stress_GPa": [-6.86, -3.59, 0.0, 3.87, 7.85], "volume_change_per_unit_strain": 1.71, "band_gap_eV": [6.892, 6.735, 6.587, 6.447, 6.306], "rise_of_the_valence_top_beyond_its_mean_slope_meV": [-27, -7, 0, -6, -22], "charge_+1": {"change_in_formation_energy_meV": [-97, -24, 0, -44, -167], "the_same_at_the_conduction_band_meV": [208, 124, 0, -184, -448], "mean_distance_from_an_empty_site_of_Si_to_its_neighbours_less_any_that_has_left_its_site_Å": [1.671, 1.695, 1.722, 1.753, 1.786], "mean_distance_from_an_empty_site_of_N_to_its_neighbours_less_any_that_has_left_its_site_Å": [1.675, 1.68, 1.69, 1.704, 1.72]}, "charge_0": {"change_in_formation_energy_meV": [8, 16, 0, -56, -165], "mean_distance_from_an_empty_site_of_Si_to_its_neighbours_less_any_that_has_left_its_site_Å": [1.667, 1.692, 1.719, 1.749, 1.781], "mean_distance_from_an_empty_site_of_N_to_its_neighbours_less_any_that_has_left_its_site_Å": [1.63, 1.635, 1.644, 1.657, 1.671]}, "(+1/0)_above_the_valence_band_eV": [1.054, 0.989, 0.95, 0.938, 0.951]}, "uniaxial_stress_along_[1 0 0]": {"strain_%": [-1.0, 0.0, 1.0], "stress_GPa": [-2.97, 0.0, 3.0], "volume_change_per_unit_strain": 0.53, "band_gap_eV": [6.659, 6.587, 6.501], "charge_+1": {"change_in_formation_energy_meV": [-12, 0, -12], "the_same_at_the_conduction_band_meV": [59, 0, -98], "mean_distance_from_an_empty_site_of_Si_to_its_neighbours_less_any_that_has_left_its_site_Å": [1.709, 1.722, 1.737], "mean_distance_from_an_empty_site_of_N_to_its_neighbours_less_any_that_has_left_its_site_Å": [1.69, 1.69, 1.692]}, "charge_0": {"change_in_formation_energy_meV": [65, 0, -88], "mean_distance_from_an_empty_site_of_Si_to_its_neighbours_less_any_that_has_left_its_site_Å": [1.705, 1.719, 1.734], "mean_distance_from_an_empty_site_of_N_to_its_neighbours_less_any_that_has_left_its_site_Å": [1.644, 1.644, 1.646]}, "(+1/0)_above_the_valence_band_eV": [1.027, 0.95, 0.873]}}, "run_times": ["HSE06 relaxation and search for lower states of the perfect supercell, in the DFT code (160 atoms): 24 s on one H200.", "HSE06 relaxation and search for lower states, in the DFT code, 2 runs (158 atoms): 25 to 29 s each on one H200.", "HSE06 relaxations and searches for lower states under strain of the perfect supercell, in the DFT code, 3 runs (160 atoms): 44 to 80 s each on one H200.", "HSE06 relaxations and searches for lower states under strain, in the DFT code, 2 runs (158 atoms): 169 to 198 s each on one H200.", "DD-r²SCAN relaxation and search for lower states of the perfect supercell, in the DFT code (160 atoms): 47 s on one H200.", "DD-r²SCAN relaxation and search for lower states, in the DFT code, 2 runs (158 atoms): 39 to 50 s each on one H200.", "r²SCAN relaxation and search for lower states of the perfect supercell, in the DFT code (160 atoms): 101 s on 8 vCPUs (AMD EPYC).", "r²SCAN relaxation and search for lower states, in the DFT code, 2 runs (158 atoms): 204 to 274 s each on 8 vCPUs (AMD EPYC)."]}